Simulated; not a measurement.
{"formula": "Ca3YB24", "space_group": "Cmmm", "property": "Bader charges", "method": {"name": "r²SCAN, with Bader's analysis of the density", "program": "our DFT code", "known_error": "In our tests on over 100 crystals, our DFT code's and VASP's mean charges of an element differed by 0.01 e in the median, and by about 0.3 e at most, in perchlorates, where our DFT code's match a calculation with all the electrons."}, "notes": ["Sites are numbered by element in the order of the structure's list, and are given only where an element's atoms differ by 0.05 e or more.", "A Bader charge is not an oxidation state: in a salt it's usually smaller, and in an alloy it also counts how the atoms share the space.", "Our own script averages the atoms' charges, and gives any maximum of the density on a bond between two like atoms of a non-metal or metalloid to those atoms.", "Electrons between the atoms, as in an electride, count as an atom's unless the density has a maximum there."], "structure": {"cell": {"a": 8.241, "b": 11.648, "c": 5.831}, "sites": [["Ca", "2a", 0, 0, 0], ["Ca", "4j", 0, 0.2489, 0.5], ["Y", "2b", 0.5, 0, 0], ["B", "4h", 0.1009, 0, 0.5], ["B", "4h", 0.3999, 0, 0.5], ["B", "8p", 0.1005, 0.2493, 0], ["B", "16r", 0.2494, 0.3247, 0.1496], ["B", "16r", 0.2492, 0.4251, 0.3507]], "relaxed_in": "r²SCAN", "starting_structure": "a guess, made by putting other elements into another crystal's structure, and relaxing or resizing it with learned potentials"}, "values": {"mean_charges_e": {"Ca": 1.55, "Y": 2.02, "B": -0.28}, "charges_of_unlike_sites_e": {"B1": -0.25, "B2": -0.31, "B3": -0.28, "B4": -0.28, "B5": -0.28}, "mean_basin_volumes_Å3": {"Ca": 13.0, "Y": 15.2, "B": 9.4}}, "ground_state": {"method": "r²SCAN", "program": "our DFT code", "energy_above_hull_meV_per_atom": 0, "magnetic_order": "none"}, "run_times": {"this_property": ["Our DFT code, r²SCAN single point with Bader charges (28 atoms, 288 k-points): 21 s on 16 vCPUs (AMD EPYC)."]}}